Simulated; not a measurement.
{"material": "amorphous Si₇₈Ta₂₂ oxide", "family": "silicate, aluminate and oxynitride glasses", "design": {"Al": 0, "Mg": 0, "Sr": 0, "La": 0, "Y": 0, "Sc": 0, "Ta": 22, "Ti": 0, "nitrogen": 0}, "nominal_atomic_percent": {"Si": 25.08, "Ta": 7.07, "O": 67.85}, "method": "One small cell of this glass, which a learned potential quenched from the melt. r²SCAN in the DFT code relaxed the atoms without spin, in a cell whose volume the potential had set, and HSE06 was run on the result. A gap lies between a cell's highest filled and lowest empty levels at Γ, so tail and defect states count. The formation energy is from the elements' crystals and O₂ and N₂ molecules, with no correction. The quench is many orders of magnitude faster than any real melt's, and the glass has no hydrogen or pores, so a deposited film may be denser or lighter. This composition may crystallise or unmix when it is really melted.", "check_against_measurements": "None of these values has been checked against measurements.", "atoms_in_the_cell": {"O": 55, "Si": 20, "Ta": 6}, "shows_crystalline_order": false, "formation_energy_ev_per_atom": -2.908, "r2scan_gap_ev": 3.937, "hse06_gap_ev": 5.081, "relaxation": {"converged": true, "steps": 7, "energy_change_ev": -0.263, "largest_force_left_ev_per_angstrom": 0.038}, "structure_from_the_learned_potential": {"cubic_cell_side_angstrom": 10.809, "positions_angstrom": {"O": [[1.958, 0.211, 5.682], [0.009, 5.959, 1.179], [0.242, 1.056, 9.889], [8.95, 5.355, 7.697], [3.589, 3.437, 2.07], [6.435, 2.622, 0.624], [9.737, 3.349, 9.193], [5.816, 7.011, 8.17], [3.517, 5.78, 7.724], [8.741, 1.013, 8.797], [7.228, 3.623, 4.564], [3.352, 1.178, 3.637], [7.541, 3.111, 7.715], [0.121, 1.745, 7.368], [4.483, 3.594, 4.771], [1.259, 3.327, 0.971], [5.458, 9.508, 6.622], [6.656, 5.17, 1.433], [9.247, 8.167, 4.61], [7.423, 4.56, 9.854], [8.23, 9.81, 2.884], [9.547, 3.849, 3.069], [4.079, 9.622, 4.529], [5.938, 10.768, 0.694], [9.62, 0.379, 1.188], [0.86, 5.55, 7.766], [9.455, 2.365, 5.282], [5.791, 5.087, 6.398], [4.03, 1.693, 10.685], [5.299, 7.496, 2.075], [1.826, 9.764, 3.448], [2.357, 4.182, 9.499], [6.677, 7.876, 10.7], [10.675, 9.217, 10.49], [7.088, 0.638, 6.869], [1.486, 8.101, 1.476], [10.285, 7.584, 6.935], [4.536, 8.684, 9.885], [1.38, 2.525, 4.774], [8.164, 1.631, 3.073], [4.759, 4.403, 10.594], [3.65, 9.551, 1.579], [5.818, 5.665, 3.832], [6.123, 1.393, 9.18], [1.693, 4.653, 3.373], [7.793, 7.132, 2.725], [8.068, 8.941, 6.687], [10.299, 10.161, 6.146], [1.992, 6.778, 9.77], [6.506, 8.571, 4.428], [6.795, 9.49, 8.754], [10.077, 6.793, 9.48], [4.527, 7.288, 5.808], [1.433, 10.757, 1.049], [10.397, 0.465, 3.723]], "Si": [[5.133, 8.7, 5.281], [2.083, 9.543, 1.893], [6.331, 4.208, 0.199], [10.171, 1.814, 8.777], [6.38, 6.342, 2.488], [7.361, 1.571, 8.159], [5.658, 1.366, 10.727], [2.823, 10.623, 4.397], [4.899, 6.281, 7.04], [7.951, 8.433, 3.675], [9.124, 0.358, 2.739], [6.893, 9.877, 7.207], [8.581, 2.881, 4.038], [0.041, 10.758, 0.227], [5.993, 8.171, 9.257], [9.551, 8.753, 6.105], [5.885, 4.463, 4.896], [10.239, 6.323, 7.929], [2.217, 5.566, 8.661], [8.409, 4.145, 8.631]], "Ta": [[0.523, 7.422, 10.774], [3.188, 3.337, 0.213], [2.957, 3.044, 3.841], [5.252, 8.96, 0.824], [0.329, 4.406, 2.171], [0.167, 1.099, 5.53]]}}, "structure_relaxed_by_dft": {"cubic_cell_side_angstrom": 10.809, "positions_angstrom": {"O": [[1.853, 0.086, 5.605], [10.791, 6.108, 1.263], [0.233, 1.081, 9.93], [8.931, 5.364, 7.686], [3.505, 3.378, 2.071], [6.481, 2.671, 0.586], [9.709, 3.373, 9.227], [5.739, 7.007, 8.204], [3.481, 5.761, 7.684], [8.717, 1.031, 8.873], [7.209, 3.607, 4.564], [3.303, 1.146, 3.661], [7.578, 3.089, 7.694], [0.081, 1.754, 7.412], [4.456, 3.585, 4.789], [1.196, 3.424, 0.922], [5.44, 9.524, 6.616], [6.691, 5.208, 1.416], [9.262, 8.287, 4.612], [7.359, 4.613, 9.787], [8.165, 9.783, 2.807], [9.513, 3.81, 3.01], [4.052, 9.588, 4.512], [6.097, 0.018, 0.64], [9.684, 0.399, 1.262], [0.83, 5.482, 7.726], [9.472, 2.386, 5.26], [5.777, 5.093, 6.388], [4.079, 1.718, 10.705], [5.367, 7.541, 2.098], [1.851, 9.7, 3.318], [2.394, 4.114, 9.439], [6.72, 7.88, 10.702], [10.663, 9.218, 10.565], [7.15, 0.587, 6.887], [1.789, 8.139, 1.215], [10.303, 7.551, 6.865], [4.555, 8.698, 10.011], [1.43, 2.502, 4.904], [8.136, 1.594, 3.098], [4.73, 4.42, 10.664], [3.816, 9.734, 1.575], [5.791, 5.639, 3.806], [6.1, 1.424, 9.14], [1.61, 4.562, 3.355], [7.83, 7.095, 2.806], [8.026, 8.839, 6.74], [10.183, 10.209, 6.295], [1.964, 6.693, 9.74], [6.506, 8.58, 4.444], [6.721, 9.493, 8.776], [10.133, 6.845, 9.407], [4.527, 7.29, 5.803], [1.506, 10.79, 0.993], [10.324, 0.38, 3.834]], "Si": [[5.123, 8.703, 5.28], [2.23, 9.577, 1.772], [6.339, 4.249, 0.188], [10.138, 1.829, 8.83], [6.408, 6.361, 2.501], [7.369, 1.556, 8.15], [5.721, 1.402, 10.708], [2.767, 10.543, 4.348], [4.867, 6.282, 7.03], [7.948, 8.446, 3.697], [9.104, 0.321, 2.776], [6.882, 9.839, 7.22], [8.567, 2.864, 4.026], [0.064, 10.765, 0.263], [5.967, 8.162, 9.3], [9.522, 8.767, 6.142], [5.863, 4.45, 4.89], [10.241, 6.31, 7.883], [2.185, 5.501, 8.617], [8.396, 4.151, 8.614]], "Ta": [[0.537, 7.416, 10.769], [3.195, 3.335, 0.21], [2.917, 2.986, 3.886], [5.404, 9.032, 0.873], [0.271, 4.456, 2.138], [0.129, 1.077, 5.596]]}}, "run_times": ["a learned potential's quench at 7 K/ps in LAMMPS, 4 melts to a run, 4 runs (398 atoms): 3,934 to 5,872 s each on 4 vCPUs (AMD EPYC).", "a learned potential's quench of 6 small cells in LAMMPS (81 atoms): 241 s on 4 vCPUs (AMD EPYC).", "r²SCAN relaxation, 6 runs (77 to 81 atoms): 42 to 91 s each on 16 vCPUs (AMD EPYC).", "r²SCAN single point, 6 runs (77 to 81 atoms): 8 to 13 s each on 16 vCPUs (AMD EPYC, Intel Xeon).", "HSE06 single point, 6 runs (77 to 81 atoms): 22 to 29 s each on 16 vCPUs (AMD EPYC)."]}